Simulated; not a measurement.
{"material": "P4mm PbTiO₃(100) on C2/m Al₂O₃(100)", "family": "junctions of semiconductors and insulators", "design": {"substrate": "Al2O3 C2/m", "film": "PbTiO3", "fit": 1}, "method": "One abrupt interface between two stoichiometric slabs in vacuum, at 0 K, with the film strained to the substrate. Indices are on the axes of each space group's standard setting. Each crystal was relaxed beforehand in r²SCAN+rVV10 in VASP. The learned potential PET-MAD ranked its faces and endings, and with D3 chose the arrangement, and but for magnetic metals and some other magnets set the film's thinning and inner displacements and each slab's far face, which DFT holds as they are. r²SCAN+rVV10 in our DFT code (PAW, 480 eV, dipole correction) relaxed up to 6 Å on each side of the interface, and the same atoms of each slab alone, for up to three pairs of endings. The values are those of the pair with the highest work of separation less the cost of its two cuts, which is the potential's less what the bare slabs gain in DFT. Band edges are those of the unstrained bulk crystals in HSE06, plus any spin–orbit shift from r²SCAN in VASP, lined up by the atoms' potentials in each slab's middle, and followed to the interface along any field there.", "check_against_measurements": {"summary": "The valence offsets were compared with published measurements on 103 pairs, whatever face was measured, and the conduction offsets on 40, many of them derived from measured gaps. They were 0.91 and 0.93 eV off (root mean square). Half of the valence offsets were within 0.38 eV, but 19 missed by over 1 eV, and the worst by 3.9 eV. Sorted afterwards, those with a face that is said to be made neutral by a partly filled plane, or with a warning of a field, did no better than predicting no change, and those with a gap of over 6 eV were about 1.2 eV off. The work and the dipole are unchecked. About a fifth of the library was added after this comparison: most of its magnets, ordered alloys and semimetals, every crystal of over 24 atoms, and those with Pr, Nd or a noble gas.", "properties": {"valence offset": {"bar": "missed, with a mean error in a change of 0.92 eV, against a bar of 0.35 and 1.76 for predicting no change", "least_change_taken_as_resolved": "0.95 eV"}, "conduction offset": {"bar": "missed, with a mean error in a change of 0.70 eV, against a bar of 0.35 and 1.42 for predicting no change", "least_change_taken_as_resolved": "0.95 eV"}}}, "known_limit": "Our DFT code often warns that a k-mesh, which is shifted off Γ, lacks the crystal's symmetry. For 107 bulk crystals with that warning, the HSE06 gaps were within 0.1 eV of VASP's. Its effect on the slabs is untested.", "warnings": ["Nothing tests how far the two crystals would react in time, or whether this interface could be grown. Other faces, endings or oxygen contents can give very different values."], "caution": "Some of these results are doubtful; see the notes after them.", "substrate": {"formula": "Al2O3", "space_group": "C2/m", "lattice_lengths_A": [11.754, 2.903, 5.61], "face": "(100)", "cells_in_the_ending": 1, "outer_planes_before_relaxing": "AlO₂, Al at 0.9 Å, O₂ at 2.0 Å", "on_the_relaxed_bare_face": "each element's outermost atom lies at a depth of 0.0 Å for O and 0.3 Å for Al", "hse06_gap_eV": 6.64, "r2scan_rvv10_gap_without_spin_orbit_coupling_eV": 5.57, "spin_orbit_coupling_included": false, "bare_ionisation_energy_eV": 7.94, "bare_electron_affinity_eV": 1.3}, "film": {"formula": "PbTiO3", "space_group": "P4mm", "lattice_lengths_A": [3.895, 3.895, 4.133], "face": "(100)", "cells_in_the_ending": 1, "outer_planes_before_relaxing": "TiO₂, PbO at 1.9 Å", "on_the_relaxed_bare_face": "each element's outermost atom lies at a depth of 0.0 Å for O, 0.1 Å for Ti and 1.8 Å for Pb", "note": "The lattice lengths are the unstrained crystal's, and the bare levels the strained film's.", "hse06_gap_eV": 2.86, "r2scan_rvv10_gap_without_spin_orbit_coupling_eV": 2.0, "spin_orbit_coupling_included": true, "bare_ionisation_energy_eV": 6.09, "bare_electron_affinity_eV": 3.23}, "fit": "2 cells of PbTiO₃(100) on 2 of Al₂O₃(100), with [01-1] along [001], in 32.6 Å² and 130 atoms; the film is strained by +4.1% and −2.8% in the plane and −0.4% along its normal", "values": {"valence_offset_eV": 1.2, "conduction_offset_eV": -2.58, "work_of_separation_J_per_m2": 2.03, "shortest_distance_across_A": 1.94, "interface_dipole_eV": -0.65, "alignment": "straddling (type I), with the lower conduction edge in PbTiO₃ and the higher valence edge in PbTiO₃"}, "standard_errors": {}, "definitions": {"valence_offset_eV": "The film's valence edge less the substrate's.", "conduction_offset_eV": "The film's conduction edge less the substrate's.", "work_of_separation_J_per_m2": "The energy to part the interface into two relaxed slabs, with the film still strained.", "shortest_distance_across_A": "The shortest distance between an atom of the substrate and one of the film.", "interface_dipole_eV": "How far joining raises the film's levels against the substrate's, from where a common vacuum level puts them."}, "search": ["the learned potential PET-MAD, with D3's dispersion, relaxed 32 placings of 2 pairs of endings, and has a work of separation of 2.05 J/m² for this one", "Al₂O₃ ends, before relaxing and in one cell of its face, in AlO₂, Al at 0.9 Å, O₂ at 2.0 Å", "PbTiO₃ ends, before relaxing and in one cell of its face, in TiO₂, PbO at 1.9 Å"], "other_endings": ["in the same DFT with PbTiO₃ ending in PbO, TiO₂ at 1.9 Å, which ranks 1.38 J/m² behind: valence offset +1.45 eV, conduction offset −2.33 eV, dipole −1.28 eV and work of separation 0.65 J/m², with a bare ionisation energy of 5.21 eV for PbTiO₃ and O–Al nearest across (its joined cell's furthest atom, of Pb, moved 0.28 Å; less sure, for a slab that may have changed form)"], "bonding": "shortest distance across 1.94 Å (O–Al, the film's atom first); contacts within 1.17 times their covalent radii and 0.7 Å of both atoms' shortest: O–Al 6.1 per nm² at 1.94 Å, Ti–O 6.1 per nm² at 2.04–2.05 Å", "structure": {"cell_A": [[0.0, 5.61, 0.0], [-5.806, 0.0, 0.0], [0.0, 0.0, 53.76]], "symbols": "O O Al Al O O Al Al O O O O Al Al O O Al Al O O O O Al Al O O Al Al O O O O Al Al O O Al Al O O O O Al Al O O Al Al O O O O Al Al O O Al Al O O O O Al Al O O Al Al O O O O Al Al O O Al Al O O Pb O Ti O O Pb O Ti O O Pb O Ti O O Pb O Ti O O Pb O Ti O O Pb O Ti O O Pb O Ti O O Pb O Ti O O Pb O Ti O O Pb O Ti O O", "substrate_atoms": 80, "positions_from_the_learned_potential_A": [[-1.45, 1.14, 6.71], [-1.45, 4.31, 6.73], [-2.9, 5.53, 6.97], [-1.45, 2.72, 7.55], [-2.9, 2.7, 8.56], [-2.9, 5.56, 8.79], [-1.45, 5.52, 9.75], [-2.9, 2.8, 10.44], [-1.45, 3.97, 10.54], [-1.45, 1.45, 10.64], [-2.9, 2.64, 12.39], [-0.0, 0.11, 12.52], [-1.45, 1.28, 12.56], [-2.9, 4.16, 13.33], [-1.45, 4.11, 14.31], [-1.45, 1.41, 14.42], [-2.9, 1.36, 15.4], [-1.45, 4.23, 16.17], [-2.9, 5.41, 16.21], [-0.0, 2.88, 16.34], [-1.45, 4.06, 18.09], [-1.45, 1.53, 18.22], [-2.9, 2.71, 18.26], [-1.45, 5.59, 19.03], [-2.9, 5.54, 20.01], [-2.9, 2.83, 20.12], [-1.45, 2.78, 21.1], [-2.9, 0.05, 21.87], [-1.45, 1.23, 21.91], [-1.45, 4.31, 22.04], [-2.9, 5.49, 23.8], [-5.81, 2.94, 23.91], [-1.45, 4.13, 23.95], [-2.9, 1.41, 24.74], [-1.45, 1.37, 25.72], [-1.44, 4.23, 25.81], [-5.8, 4.3, 26.78], [-1.46, 1.36, 27.61], [-5.8, 2.77, 27.76], [-5.8, 0.22, 27.61], [-4.35, 1.14, 6.71], [-4.35, 4.31, 6.73], [-5.81, 5.53, 6.97], [-4.35, 2.72, 7.55], [-5.81, 2.7, 8.56], [-5.8, 5.56, 8.79], [-4.35, 5.52, 9.75], [-5.8, 2.8, 10.44], [-4.35, 3.97, 10.54], [-4.35, 1.45, 10.64], [-5.81, 2.64, 12.39], [-2.9, 0.11, 12.52], [-4.35, 1.28, 12.56], [0.0, 4.16, 13.33], [-4.35, 4.11, 14.31], [-4.35, 1.41, 14.42], [0.0, 1.36, 15.4], [-4.35, 4.23, 16.17], [0.0, 5.41, 16.21], [-2.9, 2.88, 16.34], [-4.35, 4.06, 18.09], [-4.35, 1.53, 18.22], [0.0, 2.71, 18.26], [-4.35, 5.59, 19.03], [0.0, 5.54, 20.01], [0.0, 2.83, 20.12], [-4.35, 2.78, 21.1], [0.0, 0.05, 21.87], [-4.35, 1.23, 21.91], [-4.35, 4.31, 22.04], [-5.8, 5.48, 23.8], [-2.9, 2.95, 23.91], [-4.35, 4.13, 23.95], [-0.0, 1.4, 24.74], [-4.36, 1.38, 25.72], [-4.35, 4.23, 25.82], [-2.89, 4.12, 26.78], [-4.37, 1.43, 27.61], [-2.9, 2.58, 27.58], [-2.9, 0.03, 27.77], [-0.6, 0.01, 47.01], [-2.84, 5.6, 47.05], [-3.17, 0.0, 45.22], [-4.31, 4.15, 45.19], [-4.32, 1.45, 45.2], [-0.45, 0.02, 43.19], [-2.83, 5.6, 43.22], [-3.17, 0.01, 41.3], [-4.33, 4.17, 41.3], [-4.34, 1.4, 41.3], [-0.43, 0.02, 39.36], [-2.85, 5.61, 39.36], [-3.17, 0.01, 37.42], [-4.33, 4.17, 37.42], [-4.34, 1.4, 37.42], [-0.43, 0.02, 35.48], [-2.85, 5.61, 35.48], [-3.19, 0.0, 33.57], [-4.34, 4.19, 33.53], [-4.34, 1.41, 33.59], [-0.4, 0.09, 31.52], [-2.86, 0.12, 31.62], [-3.2, 5.49, 29.78], [-4.43, 4.19, 29.84], [-4.31, 1.36, 29.55], [-3.51, 2.81, 47.01], [-5.75, 2.8, 47.05], [-0.27, 2.81, 45.22], [-1.41, 1.35, 45.19], [-1.41, 4.25, 45.2], [-3.35, 2.83, 43.19], [-5.74, 2.79, 43.22], [-0.27, 2.82, 41.3], [-1.42, 1.37, 41.3], [-1.44, 4.21, 41.3], [-3.33, 2.82, 39.36], [-5.75, 2.8, 39.36], [-0.27, 2.82, 37.42], [-1.42, 1.37, 37.42], [-1.44, 4.21, 37.42], [-3.33, 2.82, 35.48], [-5.75, 2.8, 35.48], [-0.28, 2.82, 33.57], [-1.43, 1.39, 33.6], [-1.44, 4.21, 33.52], [-3.3, 2.73, 31.52], [-5.77, 2.68, 31.62], [-0.3, 2.93, 29.77], [-1.41, 1.45, 29.55], [-1.53, 4.23, 29.84]], "relaxed_positions_A": [[-1.45, 1.14, 6.71], [-1.45, 4.31, 6.73], [-2.9, 5.53, 6.97], [-1.45, 2.72, 7.55], [-2.9, 2.7, 8.56], [-2.9, 5.56, 8.79], [-1.45, 5.52, 9.75], [-2.9, 2.8, 10.44], [-1.45, 3.97, 10.54], [-1.45, 1.45, 10.64], [-2.9, 2.64, 12.39], [0.0, 0.11, 12.52], [-1.45, 1.28, 12.56], [-2.9, 4.16, 13.33], [-1.45, 4.11, 14.31], [-1.45, 1.41, 14.42], [-2.9, 1.36, 15.4], [-1.45, 4.23, 16.17], [-2.9, 5.41, 16.21], [0.0, 2.88, 16.34], [-1.45, 4.06, 18.09], [-1.45, 1.53, 18.22], [-2.9, 2.71, 18.26], [-1.45, 5.59, 19.03], [-2.9, 5.54, 20.01], [-2.9, 2.83, 20.12], [-1.45, 2.78, 21.1], [-2.9, 0.05, 21.87], [-1.45, 1.23, 21.91], [-1.45, 4.31, 22.04], [-2.9, 5.49, 23.81], [-5.8, 2.95, 23.92], [-1.45, 4.13, 23.96], [-2.91, 1.4, 24.75], [-1.45, 1.37, 25.73], [-1.44, 4.23, 25.82], [-5.8, 4.3, 26.79], [-1.47, 1.36, 27.62], [-5.8, 2.77, 27.76], [-5.8, 0.22, 27.62], [-4.35, 1.14, 6.71], [-4.35, 4.31, 6.73], [-5.81, 5.53, 6.97], [-4.35, 2.72, 7.55], [-5.81, 2.7, 8.56], [-5.8, 5.56, 8.79], [-4.35, 5.52, 9.75], [-5.8, 2.8, 10.44], [-4.35, 3.97, 10.54], [-4.35, 1.45, 10.64], [-5.81, 2.64, 12.39], [-2.9, 0.11, 12.52], [-4.35, 1.28, 12.56], [0.0, 4.16, 13.33], [-4.35, 4.11, 14.31], [-4.35, 1.41, 14.42], [0.0, 1.36, 15.4], [-4.35, 4.23, 16.17], [0.0, 5.41, 16.21], [-2.9, 2.88, 16.34], [-4.35, 4.06, 18.09], [-4.35, 1.53, 18.22], [0.0, 2.71, 18.26], [-4.35, 5.59, 19.03], [0.0, 5.54, 20.01], [0.0, 2.83, 20.12], [-4.35, 2.78, 21.1], [0.0, 0.05, 21.87], [-4.35, 1.23, 21.91], [-4.35, 4.31, 22.04], [-5.8, 5.48, 23.81], [-2.9, 2.95, 23.93], [-4.35, 4.13, 23.96], [-0.0, 1.4, 24.75], [-4.36, 1.38, 25.74], [-4.35, 4.23, 25.82], [-2.89, 4.12, 26.79], [-4.37, 1.43, 27.62], [-2.9, 2.58, 27.59], [-2.9, 0.03, 27.77], [-0.61, 0.0, 47.02], [-2.85, 5.6, 47.06], [-3.18, 0.0, 45.23], [-4.32, 4.15, 45.2], [-4.32, 1.44, 45.21], [-0.45, 0.02, 43.2], [-2.84, 5.6, 43.23], [-3.18, 0.01, 41.31], [-4.33, 4.17, 41.31], [-4.35, 1.4, 41.31], [-0.43, 0.02, 39.37], [-2.85, 5.61, 39.37], [-3.18, 0.01, 37.43], [-4.33, 4.17, 37.43], [-4.35, 1.4, 37.43], [-0.43, 0.02, 35.49], [-2.85, 5.61, 35.49], [-3.19, -0.01, 33.58], [-4.35, 4.19, 33.53], [-4.35, 1.4, 33.6], [-0.39, 0.1, 31.54], [-2.87, 0.13, 31.63], [-3.2, 5.48, 29.78], [-4.43, 4.19, 29.84], [-4.31, 1.36, 29.56], [-3.51, 2.81, 47.02], [-5.75, 2.8, 47.06], [-0.28, 2.81, 45.23], [-1.42, 1.35, 45.2], [-1.42, 4.25, 45.21], [-3.36, 2.83, 43.2], [-5.74, 2.79, 43.23], [-0.28, 2.82, 41.31], [-1.43, 1.36, 41.31], [-1.44, 4.21, 41.31], [-3.33, 2.82, 39.37], [-5.76, 2.8, 39.37], [-0.28, 2.82, 37.43], [-1.43, 1.36, 37.43], [-1.44, 4.21, 37.43], [-3.33, 2.82, 35.49], [-5.76, 2.8, 35.49], [-0.29, 2.82, 33.58], [-1.44, 1.4, 33.6], [-1.45, 4.22, 33.53], [-3.29, 2.71, 31.54], [-5.77, 2.68, 31.63], [-0.29, 2.93, 29.78], [-1.41, 1.45, 29.56], [-1.53, 4.23, 29.84]], "largest_force_eV_per_A": 0.065}, "notes_on_the_results": {"warnings": ["In the joined cell, through much of the slab of PbTiO₃, some distances between neighbours have changed by about 0.3 Å beyond any strain, so it may no longer have the structure that is named."]}, "run_times": ["structure search with the learned potential PET-MAD and D3 (130 atoms): 362 s on 16 vCPUs (AMD EPYC).", "r²SCAN+rVV10 potentials and edges of a bulk crystal in our DFT code, 2 runs (5 to 10 atoms): 4 to 5 s each on 16 vCPUs (AMD EPYC, Intel Xeon).", "HSE06 band edges of a bulk crystal in our DFT code, 2 runs (5 to 10 atoms): 10 to 27 s each on 16 vCPUs (AMD EPYC, Intel Xeon).", "r²SCAN+rVV10 relaxation of a slab in our DFT code, 5 runs (50 to 130 atoms): 35 to 481 s each on 16 vCPUs (AMD EPYC, Intel Xeon).", "r²SCAN+rVV10 single point of a slab in our DFT code, 5 runs (50 to 130 atoms): 16 to 115 s each on 16 vCPUs (AMD EPYC, Intel Xeon)."]}